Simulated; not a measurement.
{"series": "Adsorption of H2O on monoclinic HfO₂(001)", "what_changes": "how the surface is ended", "about": "These values are gathered from the members' own records, and the series may have further members that aren't given here. A pair of members is compared in the methods that have both. The methods disagree on it if two put it in opposite orders, each by more than any stated margin, and it's otherwise too close to tell if one is within that margin. Signs are counted likewise. A percentage is null where the mean size is within the margin. Agreement between methods doesn't show that they're right.", "quantities": [{"quantity": "adsorption energy, in eV", "methods_and_checks": ["Plane-wave PAW DFT, with one adsorbate in a periodic slab's cell. A learned potential proposed the poses, r²SCAN+rVV10 relaxed the best, and the other functionals took its lowest structure, which they relaxed again on metals and left as it was elsewhere, so another form may be lower in them. Each value is for the lowest structure found in which the adsorbate stays whole, counted from the clean slab and the free adsorbate, and is negative for binding. A member that reacted in every start, or in effect in its lowest structure, is missing. Reactions weren't searched for and no barrier was calculated, so a member with no remark on a lower product may be only metastable too. Members can also differ in their cell, as each one's coverage shows, and unlike surfaces in their slab's thickness and in how fully they're ended."], "members": [{"member": "bare monoclinic HfO₂(001)", "note": "0.9 per nm²; O bonded to the surface's Hf at 2.30 Å, hydrogen-bonded; counted from a metastable form of the clean slab; the search also met a lower product of a reaction, at -2.58 eV in r²SCAN+rVV10", "r²SCAN+rVV10": -1.64, "rev-vdW-DF2": -1.41, "RPBE-D3": -1.13, "HSE06-D3": -1.51, "ωB97M-V": -1.61}, {"member": "fluorinated monoclinic HfO₂(001), with 7.6 bridging F per nm²", "note": "0.9 per nm²; O bonded to the surface's Hf at 2.26 Å, hydrogen-bonded; counted from a metastable form of the clean slab; its class is unchecked against measurements", "r²SCAN+rVV10": -1.36, "rev-vdW-DF2": -1.19, "RPBE-D3": -1.02, "HSE06-D3": -1.24, "ωB97M-V": -1.35}, {"member": "aminated monoclinic HfO₂(001), with 3.8 bridging NH₂ and 3.8 bridging OH per nm²", "note": "0.9 per nm²; O bonded to the surface's Hf at 2.41 Å, hydrogen-bonded; counted from a metastable form of the clean slab; the search also met a lower product of a reaction, at -1.62 eV in r²SCAN+rVV10; its class is unchecked against measurements", "r²SCAN+rVV10": -0.89, "rev-vdW-DF2": -0.73, "RPBE-D3": -0.6, "HSE06-D3": -0.78, "ωB97M-V": -0.87}, {"member": "hydroxylated monoclinic HfO₂(001), with 7.6 bridging OH per nm²", "note": "0.9 per nm²; O bonded to the surface's Hf at 2.34 Å, hydrogen-bonded; its class is unchecked against measurements", "r²SCAN+rVV10": -1.01, "rev-vdW-DF2": -0.84, "RPBE-D3": -0.73, "HSE06-D3": -0.88, "ωB97M-V": -0.97}], "agreement": {"margin": 0.05, "all methods": {"on_each_member's_sign": {"agree": 4, "disagree": 0}, "on_each_pair's_order": {"agree": 6, "disagree": 0}}, "rev-vdW-DF2 against r²SCAN+rVV10": {"on_each_member's_sign": {"agree": 4, "disagree": 0}, "on_each_pair's_order": {"agree": 6, "disagree": 0}, "mean_difference": 0.183, "mean_absolute_difference_as_percent_of_the_mean_size": 14.9, "mean_absolute_difference_in_changes_between_members_as_percent_of_their_mean_size": 8.1}, "RPBE-D3 against r²SCAN+rVV10": {"on_each_member's_sign": {"agree": 4, "disagree": 0}, "on_each_pair's_order": {"agree": 6, "disagree": 0}, "mean_difference": 0.355, "mean_absolute_difference_as_percent_of_the_mean_size": 29.0, "mean_absolute_difference_in_changes_between_members_as_percent_of_their_mean_size": 28.5}, "HSE06-D3 against r²SCAN+rVV10": {"on_each_member's_sign": {"agree": 4, "disagree": 0}, "on_each_pair's_order": {"agree": 6, "disagree": 0}, "mean_difference": 0.122, "mean_absolute_difference_as_percent_of_the_mean_size": 10.0, "mean_absolute_difference_in_changes_between_members_as_percent_of_their_mean_size": 2.7}, "ωB97M-V against r²SCAN+rVV10": {"on_each_member's_sign": {"agree": 4, "disagree": 0}, "on_each_pair's_order": {"agree": 6, "disagree": 0}, "mean_difference": 0.025, "mean_absolute_difference_as_percent_of_the_mean_size": 2.0, "mean_absolute_difference_in_changes_between_members_as_percent_of_their_mean_size": 3.8}}}]}